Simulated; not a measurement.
{"formula": "Y3IrAg2", "space_group": "Cmmm", "property": "plasma frequency and Fermi velocity", "method": {"name": "r²SCAN", "program": "The DFT code and BoltzTraP2 26.3.1", "known_error": "In our tests on 28 metals, its plasma frequencies missed the measured ones by 13% in the median and were mostly too high, most of all in the magnets Fe and FeSn, at 1.7 and 2.6 times the measured."}, "notes": ["BoltzTraP2 interpolated the bands from 6538 irreducible k-points. The sums over the Fermi surface are at 300 K, without spin–orbit coupling. The plasma frequency is Drude's, unscreened. All electrons are taken to have one mean free path λ, which isn't calculated. Correlations that make electrons heavier are left out."], "structure": {"cell": {"a": 4.998, "b": 14.931, "c": 7.213}, "sites": [["Y", "4k", 0, 0, 0.237], ["Y", "8n", 0, 0.3283, 0.2322], ["Ir", "4i", 0, 0.1632, 0], ["Ag", "2b", 0.5, 0, 0], ["Ag", "2c", 0.5, 0, 0.5], ["Ag", "4j", 0, 0.1668, 0.5]], "relaxed_in": "r²SCAN", "starting_structure": "a guess, made by putting other elements into another crystal's structure, and relaxing or resizing it with learned potentials"}, "values": {"plasma_frequency_eV": 4.21, "rms_fermi_velocity_1e5_m_per_s": 4.97, "resistivity_times_mean_free_path_1e-16_ohm_m2": 14.6, "lowest_plasma_frequency_eV": 3.95, "highest_plasma_frequency_eV": 4.48, "resistivity_times_mean_free_path_along_best_axis_1e-16_ohm_m2": 13.2, "resistivity_times_mean_free_path_along_worst_axis_1e-16_ohm_m2": 16.9}, "ground_state": {"method": "r²SCAN", "program": "dft", "energy_above_hull_meV_per_atom": 10, "magnetic_order": "none"}, "notes_on_the_results": {"notes": ["The plasma frequency is 4.48 eV along a, 4.18 along c and 3.95 along b, with a root mean square of 4.21. On their own k-mesh, these sums have 0.62 states per eV and atom at the Fermi level.", "The resistivity times λ is 13.2 × 10⁻¹⁶ Ω m² along a, 14.1 along c and 16.9 along b, with a harmonic mean of 14.6."]}, "run_times": {"this_property": ["r²SCAN single point with band energies, 19 runs (12 atoms, 160 k-points): from 11 s (bands at 70 k-points) to 44 s (bands at 934 k-points) on 16 vCPUs, summing to 9.9 min.", "BoltzTraP2, band interpolation and Boltzmann transport, 5 runs (12 atoms): from 5 s (7 bands, 70 irreducible k-points) to 41 s (8 bands, 2,358 irreducible k-points) on 4 vCPUs (AMD EPYC), summing to 65 s.", "BoltzTraP2, band interpolation and Boltzmann transport (12 atoms, 8 bands, 6,538 irreducible k-points): 2.2 min on 32 vCPUs (AMD EPYC).", "Together these used 3.9 vCPU-hours."]}}